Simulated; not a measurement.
{"formula": "Sr4SnI4", "space_group": "C2/m", "property": "band gap", "method": {"name": "HSE06, without phonons or spin–orbit coupling, but for the values that name the coupling", "program": "dft", "known_error": "In our tests on 27 semiconductors to which it gave under 1 eV, HSE06 missed the measured gap by 0.2 eV on average."}, "notes": ["The change that spin–orbit coupling makes to the gap is from HSE06 made self-consistent with it.", "Coordinates of k are in the reciprocal axes of the conventional cell."], "structure": {"cell": {"a": 15.753, "b": 4.816, "c": 11.434, "beta": 118.91}, "sites": [["Sr", "4i", 0.1854, 0, 0.285], ["Sr", "4i", 0.4128, 0, 0.0963], ["Sn", "2a", 0, 0, 0], ["I", "4i", 0.195, 0, 0.7931], ["I", "4i", 0.3905, 0, 0.5817]], "relaxed_in": "r²SCAN+rVV10", "starting_structure": "a guess, made by putting other elements into another crystal's structure, and relaxing or resizing it with learned potentials"}, "values": {"band_gap_eV": 0.7, "gap_type": "indirect", "valence_top_at": "Γ", "conduction_bottom_at": "zone-boundary point k = (1, 0, 0)", "least_direct_gap_eV": 0.8, "least_direct_gap_at": "zone-boundary point k = (1, 0, 0)", "band_gap_with_spin_orbit_eV": 0.69, "least_direct_gap_with_spin_orbit_eV": 0.79}, "ground_state": {"method": "r²SCAN+rVV10", "program": "dft", "energy_above_hull_meV_per_atom": 0, "band_gap_eV": 0.43, "band_gap_with_spin_orbit_eV": 0.41, "magnetic_order": "none"}, "notes_on_the_results": {"notes": ["The coupling changes the ground state's gap by at most a third, and on average narrows its direct gaps by under a third of the least one, so the bands are taken not to be inverted by it."]}, "run_times": {"this_property": ["HSE06 single point with band energies (9 atoms, 54 k-points, bands at 3 k-points): 21 s on 32 vCPUs (Intel Xeon).", "HSE06 single point with band energies, 2 runs (9 atoms, bands at 3 k-points): 20 s (16 k-points) and 22 s (24 k-points) on 16 vCPUs (Intel Xeon).", "HSE06+SOC single point (9 atoms, 24 k-points): 2.2 min on 16 vCPUs (Intel Xeon).", "Together these used 57 vCPU-minutes."]}}